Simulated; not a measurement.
{"material": "F-43m TaRuSb(110) on Pn-3m Cu₂O(110)", "family": "junctions of semiconductors and insulators", "design": {"substrate": "Cu2O", "film": "TaRuSb", "fit": 1}, "method": "One abrupt interface between two stoichiometric slabs in vacuum, at 0 K, with the film strained to the substrate. Indices are on the axes of each space group's standard setting. Each crystal was relaxed beforehand in r²SCAN+rVV10 in VASP. The learned potential PET-MAD ranked its faces and endings, and with D3 chose the arrangement, and but for magnetic metals and some other magnets set the film's thinning and inner displacements and each slab's far face, which DFT holds as they are. r²SCAN+rVV10 in our DFT code (PAW, 480 eV, dipole correction) relaxed up to 6 Å on each side of the interface, and the same atoms of each slab alone, for up to three pairs of endings. The values are those of the pair with the highest work of separation less the cost of its two cuts, which is the potential's less what the bare slabs gain in DFT. That pair's bare substrate is then looked up in a table, made once beforehand, of the slabs that this library's calculations relaxed for the same cut of that face. The lowest in the same cell and on the same k-mesh is taken, unless one on another mesh, or in a smaller cell that tiles this one, is clearly lower. Any with more paired anions is passed over. The table's slab is run as it stands, in this cell and on this k-mesh, and here it's 0.18 J/m² lower than the search's own. So the work of separation, the substrate's bare levels and the dipole are that slab's. The bare film is the search's own, and may not be its lowest. The field that carries the joined cell's band edges to the interface is still fitted with the search's own slab. Band edges are those of the unstrained bulk crystals in HSE06, plus any spin–orbit shift, lined up by the atoms' potentials in each slab's middle, and followed to the interface along any field there. The spin–orbit shifts of Cu₂O and TaRuSb are from r²SCAN in VASP.", "check_against_measurements": {"summary": "The valence offsets were compared with published measurements on 103 pairs, whatever face was measured, and the conduction offsets on 40, many of them derived from measured gaps. They were 0.91 and 0.93 eV off (root mean square). Half of the valence offsets were within 0.38 eV, but 19 missed by over 1 eV, and the worst by 3.9 eV. Sorted afterwards, those with a face that is said to be made neutral by a partly filled plane, or with a warning of a field, did no better than predicting no change, and those with a gap of over 6 eV were about 1.2 eV off. The work and the dipole are unchecked. About a fifth of the library was added after this comparison: most of its magnets, ordered alloys and semimetals, every crystal of over 24 atoms, and those with Pr, Nd or a noble gas.", "properties": {"valence offset": {"bar": "missed, with a mean error in a change of 0.92 eV, against a bar of 0.35 and 1.76 for predicting no change", "least_change_taken_as_resolved": "0.95 eV"}, "conduction offset": {"bar": "missed, with a mean error in a change of 0.70 eV, against a bar of 0.35 and 1.42 for predicting no change", "least_change_taken_as_resolved": "0.95 eV"}}}, "known_limit": "Our DFT code often warns that a k-mesh, which is shifted off Γ, lacks the crystal's symmetry. For 107 bulk crystals with that warning, the HSE06 gaps were within 0.1 eV of VASP's. Its effect on the slabs is untested.", "warnings": ["Nothing tests how far the two crystals would react in time, or whether this interface could be grown. Other faces, endings or oxygen contents can give very different values."], "caution": "Some of these results are doubtful; see the notes after them.", "substrate": {"formula": "Cu2O", "space_group": "Pn-3m", "lattice_lengths_A": [4.24, 4.24, 4.24], "face": "(110)", "cells_in_the_ending": 1, "outer_planes_before_relaxing": "Cu, Cu₂O₂ at 1.5 Å, Cu₂ at 3.0 Å (the cut goes through a plane of Cu₂, and leaves it partly filled, with Cu)", "on_the_relaxed_bare_face": "each element's outermost atom lies at a depth of 0.0 Å for Cu and 0.4 Å for O", "hse06_gap_eV": 1.95, "r2scan_rvv10_gap_without_spin_orbit_coupling_eV": 0.79, "spin_orbit_coupling_included": true, "bare_ionisation_energy_eV": 5.28, "bare_electron_affinity_eV": 3.33}, "film": {"formula": "TaRuSb", "space_group": "F-43m", "lattice_lengths_A": [6.141, 6.141, 6.141], "face": "(110)", "cells_in_the_ending": 1, "outer_planes_before_relaxing": "TaRuSb, TaRuSb at 2.2 Å", "on_the_relaxed_bare_face": "each element's outermost atom lies at a depth of 0.0 Å for Sb, 0.4 Å for Ru and 0.4 Å for Ta", "note": "The lattice lengths are the unstrained crystal's, and the bare levels the strained film's.", "hse06_gap_eV": 1.25, "r2scan_rvv10_gap_without_spin_orbit_coupling_eV": 0.86, "spin_orbit_coupling_included": true, "bare_ionisation_energy_eV": 4.74, "bare_electron_affinity_eV": 3.49}, "fit": "1 cell of TaRuSb(110) on 1 of Cu₂O(110), with [1-10] along [001], in 25.4 Å² and 81 atoms; the film is strained by −2.4% and −2.4% in the plane and +2.4% along its normal", "values": {"valence_offset_eV": 1.17, "conduction_offset_eV": 0.47, "work_of_separation_J_per_m2": 2.28, "shortest_distance_across_A": 2.03, "interface_dipole_eV": 0.63, "alignment": "staggered (type II), with the lower conduction edge in Cu₂O and the higher valence edge in TaRuSb"}, "standard_errors": {}, "definitions": {"valence_offset_eV": "The film's valence edge less the substrate's.", "conduction_offset_eV": "The film's conduction edge less the substrate's.", "work_of_separation_J_per_m2": "The energy to part the interface into two relaxed slabs, with the film still strained.", "shortest_distance_across_A": "The shortest distance between an atom of the substrate and one of the film.", "interface_dipole_eV": "How far joining raises the film's levels against the substrate's, from where a common vacuum level puts them."}, "search": ["the learned potential PET-MAD, with D3's dispersion, relaxed 32 placings, and has a work of separation of 2.62 J/m² for this one, against its own bare slabs", "Cu₂O ends, before relaxing and in one cell of its face, in Cu, Cu₂O₂ at 1.5 Å, Cu₂ at 3.0 Å (the cut goes through a plane of Cu₂, and leaves it partly filled, with Cu)", "TaRuSb ends, before relaxing and in one cell of its face, in TaRuSb, TaRuSb at 2.2 Å"], "other_endings": [], "bonding": "shortest distance across 2.03 Å (Ta–O, the film's atom first); contacts within 1.17 times their covalent radii and 0.7 Å of both atoms' shortest: Ta–O 3.9 per nm² at 2.03 Å, Sb–Cu 3.9 per nm² at 2.41 Å, Ru–Cu 7.9 per nm² at 2.65–3.03 Å", "structure": {"cell_A": [[4.24, 0.0, 0.0], [0.0, 5.996, 0.0], [0.0, 0.0, 60.48]], "symbols": "Cu Cu Cu O O Cu Cu Cu Cu O O Cu Cu Cu Cu O O Cu Cu Cu Cu O O Cu Cu Cu Cu O O Cu Cu Cu Cu O O Cu Cu Cu Cu O O Cu Cu Cu Cu O O Cu Ta Ru Sb Ta Ru Sb Ta Ru Sb Ta Ru Sb Ta Ru Sb Ta Ru Sb Ta Ru Sb Ta Ru Sb Ta Ru Sb Ta Ru Sb Ta Ru Sb", "substrate_atoms": 48, "positions_from_the_learned_potential_A": [[1.82, 3.0, 6.98], [3.36, 4.6, 7.79], [3.36, 1.41, 7.79], [0.05, 3.0, 7.63], [2.24, 0.0, 7.66], [1.14, 0.0, 9.11], [0.92, 3.0, 9.29], [3.24, 1.52, 10.65], [3.24, 4.49, 10.65], [0.05, 0.01, 10.61], [2.15, 3.0, 10.67], [1.06, 3.0, 12.13], [1.06, 0.0, 12.13], [3.18, 4.5, 13.63], [3.18, 1.5, 13.63], [0.0, 3.0, 13.63], [2.12, 0.0, 13.63], [1.06, 0.0, 15.13], [1.06, 3.0, 15.13], [3.18, 1.5, 16.63], [3.18, 4.5, 16.63], [0.0, 0.0, 16.63], [2.12, 3.0, 16.63], [1.06, 3.0, 18.13], [1.06, 0.0, 18.13], [3.18, 4.5, 19.62], [3.18, 1.5, 19.62], [0.0, 3.0, 19.62], [2.12, 0.0, 19.62], [1.06, 0.0, 21.12], [1.06, 3.0, 21.12], [3.18, 1.5, 22.62], [3.18, 4.5, 22.62], [0.0, 0.0, 22.62], [2.12, 3.0, 22.62], [1.06, 3.0, 24.12], [1.06, 0.0, 24.12], [3.35, 4.49, 25.45], [3.33, 1.53, 25.56], [0.18, 3.0, 25.75], [2.29, 0.02, 25.46], [0.96, 5.92, 26.74], [0.94, 2.61, 27.42], [2.84, 1.0, 28.31], [3.11, 3.89, 28.6], [3.78, 5.46, 27.82], [1.94, 2.47, 29.05], [0.76, 5.58, 29.24], [2.11, 2.63, 53.19], [4.24, 4.1, 53.19], [2.11, 5.76, 53.5], [4.24, 5.62, 51.16], [2.12, 1.16, 51.09], [4.24, 2.66, 51.04], [2.12, 2.63, 48.86], [4.24, 4.12, 48.87], [2.12, 5.67, 48.9], [4.24, 5.63, 46.67], [2.12, 1.13, 46.67], [4.24, 2.67, 46.67], [2.12, 2.63, 44.45], [4.24, 4.12, 44.45], [2.12, 5.67, 44.45], [4.24, 5.63, 42.23], [2.12, 1.13, 42.23], [4.24, 2.67, 42.22], [2.12, 2.63, 40.01], [4.24, 4.12, 40.0], [2.12, 5.67, 40.0], [4.24, 5.63, 37.78], [2.12, 1.13, 37.78], [4.24, 2.67, 37.78], [2.12, 2.62, 35.57], [4.24, 4.12, 35.58], [2.12, 5.66, 35.58], [0.0, 5.63, 33.39], [2.11, 1.14, 33.41], [4.23, 2.65, 33.35], [2.08, 2.74, 31.02], [4.23, 4.15, 31.26], [2.18, 5.79, 31.19]], "relaxed_positions_A": [[1.82, 3.0, 6.98], [3.36, 4.6, 7.79], [3.36, 1.41, 7.79], [0.05, 3.0, 7.63], [2.24, 0.0, 7.66], [1.14, 0.0, 9.11], [0.92, 3.0, 9.29], [3.24, 1.52, 10.65], [3.24, 4.49, 10.65], [0.05, 0.01, 10.61], [2.15, 3.0, 10.67], [1.06, 3.0, 12.13], [1.06, 0.0, 12.13], [3.18, 4.5, 13.63], [3.18, 1.5, 13.63], [0.0, 3.0, 13.63], [2.12, 0.0, 13.63], [1.06, 0.0, 15.13], [1.06, 3.0, 15.13], [3.18, 1.5, 16.63], [3.18, 4.5, 16.63], [0.0, 0.0, 16.63], [2.12, 3.0, 16.63], [1.06, 3.0, 18.13], [1.06, 0.0, 18.13], [3.18, 4.5, 19.62], [3.18, 1.5, 19.62], [0.0, 3.0, 19.62], [2.12, 0.0, 19.62], [1.06, 0.0, 21.12], [1.06, 3.0, 21.12], [3.18, 1.5, 22.62], [3.18, 4.5, 22.62], [0.0, 0.0, 22.62], [2.12, 3.0, 22.62], [1.06, 3.0, 24.12], [1.06, 0.0, 24.12], [3.3, 4.42, 25.54], [3.3, 1.48, 25.58], [0.15, 2.95, 25.74], [2.27, -0.04, 25.48], [1.0, 5.86, 26.8], [0.97, 2.76, 27.4], [2.77, 1.15, 28.4], [3.0, 4.11, 28.53], [3.8, 5.65, 27.91], [1.89, 2.68, 29.04], [0.62, 5.94, 29.43], [2.19, 2.6, 53.23], [4.31, 4.06, 53.23], [2.19, 5.73, 53.54], [4.31, 5.59, 51.2], [2.19, 1.12, 51.13], [4.31, 2.62, 51.08], [2.19, 2.6, 48.9], [4.31, 4.09, 48.91], [2.19, 5.63, 48.94], [4.31, 5.59, 46.72], [2.19, 1.09, 46.71], [4.31, 2.63, 46.71], [2.19, 2.59, 44.49], [4.31, 4.09, 44.49], [2.19, 5.63, 44.49], [4.31, 5.59, 42.27], [2.19, 1.09, 42.27], [4.31, 2.63, 42.27], [2.19, 2.59, 40.05], [4.31, 4.09, 40.05], [2.19, 5.63, 40.04], [4.31, 5.59, 37.83], [2.19, 1.09, 37.82], [4.31, 2.63, 37.82], [2.19, 2.59, 35.6], [4.31, 4.09, 35.6], [2.19, 5.63, 35.62], [0.08, 5.57, 33.39], [2.19, 1.1, 33.42], [4.31, 2.6, 33.39], [2.17, 2.69, 31.05], [4.31, 4.1, 31.26], [2.26, 5.75, 31.19]], "largest_force_eV_per_A": 0.063}, "notes_on_the_results": {"warnings": ["Cu₂O's bare levels, and so the dipole, are those of its partly filled plane, and may be far from a real surface's. So may the line-up, where the crystals hardly bond.", "Alone, the slab of TaRuSb has states deep in its gap, as a face that isn't fully reconstructed does. Its bare levels, the dipole and the work may therefore be far from a real surface's, and so may the line-up where the crystals hardly bond.", "Alone, the slab of Cu₂O has rearranged, moving an atom of Cu by 1.8 Å. Its bare levels are that slab's, and the work is measured against it.", "The method joins the film to the table's slab again only where under 0.5 J/m² of work is left, so this joined cell is the search's own, and may not be the lowest. A lower one would have a higher work, and could have another line-up and dipole.", "The comparison with measurements had each search's own bare slabs and joined cell, so it doesn't test a work that is found this way."]}, "run_times": ["structure search with the learned potential PET-MAD and D3 (81 atoms): 176 s on 16 vCPUs (AMD EPYC).", "r²SCAN+rVV10 potentials and edges of a bulk crystal in our DFT code, 2 runs (3 to 6 atoms): 5 to 6 s each on 16 vCPUs (AMD EPYC).", "HSE06 band edges of a bulk crystal in our DFT code, 2 runs (3 to 6 atoms): 8 to 9 s each on 16 vCPUs (AMD EPYC).", "r²SCAN+rVV10 relaxation of a slab in our DFT code, 3 runs (33 to 81 atoms): 53 to 877 s each on 16 vCPUs (AMD EPYC, Intel Xeon).", "r²SCAN+rVV10 single point of a slab in our DFT code, 3 runs (33 to 81 atoms): 23 to 301 s each on 16 vCPUs (AMD EPYC, Intel Xeon).", "r²SCAN+rVV10 single point of the table's slab in our DFT code (48 atoms): 32 s on 16 vCPUs (AMD EPYC).", "HSE06 band edges of Cu₂O, at listed points and over the zone, in our DFT code (6 atoms): 9 s on 16 vCPUs (AMD EPYC).", "HSE06 band edges of TaRuSb, at listed points and over the zone, in our DFT code (3 atoms): 25 s on 16 vCPUs (Intel Xeon)."]}